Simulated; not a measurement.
{"series": "Paramagnetic pairs with Y on a site of Zr in Hf₀.₅Zr₀.₅O₂ in hafnia's polar orthorhombic form, with Hf and Zr in alternate (001) planes, at the charge 0", "what_changes": "its partner (a small v is a vacancy)", "about": "These values are gathered from the members' own records, and the series may have further members that aren't given here. A pair of members is compared in the methods that have both. The methods disagree on it if two put it in opposite orders, each by more than any stated margin, and it's otherwise too close to tell if one is within that margin. Signs are counted likewise. A percentage is null where the mean size is within the margin. Agreement between methods doesn't show that they're right.", "quantities": [{"quantity": "the principal hyperfine coupling of ¹⁷⁷Hf, for the shell and along the axis where it's largest in HSE06, in MHz", "methods_and_checks": ["These are calculated by DFT in VASP, in HSE06, a dielectric-dependent PBE0, r²SCAN and PBEsol, all at HSE06's static structure, with no spin–orbit coupling. Even in the hybrids, a small isotropic part can be off by tens of per cent or more for that reason, as each record's tests on radicals show. Each cell has one k-point. For the same spin density a coupling goes as 1/S. Against measured couplings, HSE06's median error in size was 7% for nuclei other than transition-metal guests' own, which passed our check, and 39% for those, which missed it: d³ and d⁵ ions were too small, and the d⁷ and d⁸ ions of Co, Ni and Cu too large."], "members": [{"member": "C_O, S = 1/2", "note": "on site 2 of O's 4 kinds (2 Hf and 1 Zr at a mean 2.11 Å in the crystal); a small coupling of Zr is rough; never the lowest charge", "HSE06": 97.0, "DD-PBE0": 98.4, "r²SCAN": 95.3, "PBEsol": 104.0}, {"member": "Ti_Hf, S = 1/2", "note": "a small coupling of Zr is rough; the PAW file's error in its metal's a is large; perhaps not the lowest state", "HSE06": -14.8, "DD-PBE0": -14.3, "r²SCAN": -15.5, "PBEsol": -12.8}, {"member": "W_Hf, S = 1/2", "note": "a small coupling of Zr is rough; the PAW file's error in its metal's a is large", "HSE06": 4.81, "DD-PBE0": 4.95, "r²SCAN": 4.88, "PBEsol": 5.4}, {"member": "v_O, S = 1/2", "note": "on site 1 of O's 4 kinds (1 Hf and 2 Zr at a mean 2.11 Å in the crystal); a small coupling of Zr is rough", "HSE06": 154.0, "DD-PBE0": 155.0, "r²SCAN": 158.0}]}, {"quantity": "the principal hyperfine coupling of ¹⁷O, for the shell and along the axis where it's largest in HSE06, in MHz", "methods_and_checks": ["These are calculated by DFT in VASP, in HSE06, a dielectric-dependent PBE0, r²SCAN and PBEsol, all at HSE06's static structure, with no spin–orbit coupling. Even in the hybrids, a small isotropic part can be off by tens of per cent or more for that reason, as each record's tests on radicals show. Each cell has one k-point. For the same spin density a coupling goes as 1/S. Against measured couplings, HSE06's median error in size was 7% for nuclei other than transition-metal guests' own, which passed our check, and 39% for those, which missed it: d³ and d⁵ ions were too small, and the d⁷ and d⁸ ions of Co, Ni and Cu too large."], "members": [{"member": "C_O, S = 1/2", "note": "on site 2 of O's 4 kinds (2 Hf and 1 Zr at a mean 2.11 Å in the crystal); a small coupling of Zr is rough; never the lowest charge", "HSE06": -61.0, "DD-PBE0": -59.7, "r²SCAN": -70.2, "PBEsol": -53.0}, {"member": "Ti_Hf, S = 1/2", "note": "a small coupling of Zr is rough; the PAW file's error in its metal's a is large; perhaps not the lowest state", "HSE06": -219.0, "DD-PBE0": -211.0, "r²SCAN": -230.0, "PBEsol": -170.0}, {"member": "W_Hf, S = 1/2", "note": "a small coupling of Zr is rough; the PAW file's error in its metal's a is large", "HSE06": -18.5, "DD-PBE0": -18.2, "r²SCAN": -23.0, "PBEsol": -15.6}, {"member": "v_O, S = 1/2", "note": "on site 1 of O's 4 kinds (1 Hf and 2 Zr at a mean 2.11 Å in the crystal); a small coupling of Zr is rough", "HSE06": -22.4, "DD-PBE0": -22.1, "r²SCAN": -26.0, "PBEsol": -19.0}], "agreement": {"margin": 1.0, "all methods": {"on_each_member's_sign": {"agree": 4, "disagree": 0}, "on_each_pair's_order": {"agree": 6, "disagree": 0}}, "DD-PBE0 against HSE06": {"on_each_member's_sign": {"agree": 4, "disagree": 0}, "on_each_pair's_order": {"agree": 6, "disagree": 0}, "mean_difference": 2.47, "mean_absolute_difference_as_percent_of_the_mean_size": 3.1, "mean_absolute_difference_in_changes_between_members_as_percent_of_their_mean_size": 3.8}, "r²SCAN against HSE06": {"on_each_member's_sign": {"agree": 4, "disagree": 0}, "on_each_pair's_order": {"agree": 6, "disagree": 0}, "mean_difference": -7.08, "mean_absolute_difference_as_percent_of_the_mean_size": 8.8, "mean_absolute_difference_in_changes_between_members_as_percent_of_their_mean_size": 4.2}, "PBEsol against HSE06": {"on_each_member's_sign": {"agree": 4, "disagree": 0}, "on_each_pair's_order": {"agree": 6, "disagree": 0}, "mean_difference": 15.8, "mean_absolute_difference_as_percent_of_the_mean_size": 19.7, "mean_absolute_difference_in_changes_between_members_as_percent_of_their_mean_size": 22.3}}}, {"quantity": "the principal hyperfine coupling of ⁹¹Zr, for the shell and along the axis where it's largest in HSE06, in MHz", "methods_and_checks": ["These are calculated by DFT in VASP, in HSE06, a dielectric-dependent PBE0, r²SCAN and PBEsol, all at HSE06's static structure, with no spin–orbit coupling. Even in the hybrids, a small isotropic part can be off by tens of per cent or more for that reason, as each record's tests on radicals show. Each cell has one k-point. For the same spin density a coupling goes as 1/S. Against measured couplings, HSE06's median error in size was 7% for nuclei other than transition-metal guests' own, which passed our check, and 39% for those, which missed it: d³ and d⁵ ions were too small, and the d⁷ and d⁸ ions of Co, Ni and Cu too large."], "members": [{"member": "C_O, S = 1/2", "note": "on site 2 of O's 4 kinds (2 Hf and 1 Zr at a mean 2.11 Å in the crystal); a small coupling of Zr is rough; never the lowest charge", "HSE06": 6.57, "DD-PBE0": 6.19, "r²SCAN": 6.63, "PBEsol": 5.15}, {"member": "Ti_Hf, S = 1/2", "note": "a small coupling of Zr is rough; the PAW file's error in its metal's a is large; perhaps not the lowest state", "HSE06": 4.14, "DD-PBE0": 3.87, "r²SCAN": 3.6, "PBEsol": 3.28}, {"member": "W_Hf, S = 1/2", "note": "a small coupling of Zr is rough; the PAW file's error in its metal's a is large", "HSE06": -11.8, "DD-PBE0": -11.6, "r²SCAN": -10.6, "PBEsol": -13.4}, {"member": "v_O, S = 1/2", "note": "on site 1 of O's 4 kinds (1 Hf and 2 Zr at a mean 2.11 Å in the crystal); a small coupling of Zr is rough", "HSE06": -61.1, "DD-PBE0": -58.8, "PBEsol": -59.9}]}]}